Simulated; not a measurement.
{"formula": "Lu2O2(SO4)", "space_group": "C2/c", "property": "effective masses", "method": {"name": "r²SCAN without spin–orbit coupling or phonons, as the bare bands' conductivity masses, averaged over each edge's carriers at 300 K", "program": "The DFT code and BoltzTraP2 26.3.1", "known_error": "In our tests against HSE06 with spin–orbit coupling, r²SCAN's mean masses were 8% off for the electrons of 12 semiconductors and 13% off for the holes of nine, which were mostly too light."}, "notes": ["A carrier's mass is the harmonic mean over directions.", "The distance to the next band is the least at one k-point, among the states within 0.1 eV of the edge.", "r²SCAN puts lutetium's filled 4f level too high, so it may form the valence top here or mix into it, where a real crystal's doesn't.", "Values are capped at 50 mₑ. A heavier mass is only rough, and the interpolation's noise can make it far too light.", "Coordinates of k are in the reciprocal axes of the conventional cell.", "The remaining notes are on the crystal's structure and ground state.", "The gap in r²SCAN is typically 20 to 30% too narrow, by our tests."], "caution": "The crystal's structure or ground state is in some doubt; see the notes after the results.", "values": {"electron_mass_mₑ": 1.0, "electron_masses_by_direction_mₑ": {"along b": 0.69, "at 2° from c": 0.93, "at 2° from the normal to the bc plane": 2.7}, "electron_density_of_states_mass_mₑ": 1.2, "effective_density_of_conduction_states_at_300_K_per_cm3": 3.4e+19, "conduction_bottom_at": "Γ", "distance_to_the_next_conduction_band_eV": 0.07, "hole_mass_mₑ": 2.4, "hole_masses_by_direction_mₑ": {"along b": 1.4, "along c": 2.0, "normal to the bc plane": "over 50"}, "hole_density_of_states_mass_mₑ": 13, "effective_density_of_valence_states_at_300_K_per_cm3": 1.2e+21, "valence_top_at": "near k = (0.86, 0.25, −0.39)", "distance_to_the_next_valence_band_eV": 0.0}, "structure": {"cell": {"a": 13.087, "b": 4.11, "c": 7.904, "beta": 108.33}, "sites": [["Lu", "8f", 0.173, 0.0108, 0.0847], ["S", "4e", 0, 0.4441, 0.25], ["O", "8f", -0.0002, 0.2294, 0.4015], ["O", "8f", 0.0968, 0.3532, 0.8006], ["O", "8f", 0.2447, 0.4781, 0.6231]], "relaxed_in": "r²SCAN", "starting_structure": "a guess, made by putting other elements into another crystal's structure, and relaxing or resizing it with learned potentials"}, "ground_state": {"method": "r²SCAN", "program": "dft", "energy_above_hull_meV_per_atom": 0, "magnetic_order": "none"}, "notes_on_the_results": {"notes": ["Holes, whose edge lies at a point near k = (0.86, 0.25, −0.39): 1.37 mₑ along b, 1.99 along c and 98 normal to the bc plane, with a harmonic mean of 2.41. Their density-of-states mass, with all bands and valleys, is 13.0 mₑ. At the edge's own wavevector, the next band lies 0.04 eV lower. Among the states within 0.1 eV of the edge, that vertical distance falls to zero.", "The remaining notes are on the crystal's structure and ground state.", "Learned potentials relaxed some other structures of this formula and put them higher, and DFT didn't calculate them, so one may still be lower."]}, "run_times": {"this_property": ["r²SCAN single point with band energies, 5 runs (18 atoms, 60 k-points): from 10 s (bands at 86 k-points) to 61 s (bands at 320 k-points) on 16 vCPUs, summing to 2.4 min.", "r²SCAN single point with band energies (18 atoms, 60 k-points, bands at 1 k-point): 25 s on 4 vCPUs (Intel Xeon).", "BoltzTraP2, band interpolation and Boltzmann transport (18 atoms, 6 bands, 597 irreducible k-points): 8 s on 4 vCPUs (AMD EPYC).", "Together these used 40 vCPU-minutes."]}}